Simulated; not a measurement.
{"reaction": "Ru(CH3)Cp(CO)2 + Si2H6 → RuHCp(CO)2 + CH3SiH2SiH3", "what": "Exchange of ligands in the gas: CH3 on Ru changes places with H on the Si of Si2H6.", "abbreviations": {"Cp": "cyclopentadienyl, C5H5"}, "about": "One reaction of two uncharged molecules in the gas. The first is a precursor for atomic layer or chemical vapour deposition, a fragment of one or the product of its earlier exchanges, and the other a co-reactant, etchant, by-product or radical that it may meet. Such reactions run where doses overlap, and are only analogues of those on a surface. The reaction was listed by rule, so the same pair may react faster in another way, and its molecules may never have been made. Each is taken as a monomer, though some, such as BH3 and many of Al's, dimerise. Formulas show which atoms are joined, and no multiple bonds.", "method": {"program": "PySCF 2.15.1, in Gaussian basis sets with density fitting. Elements beyond Kr have scalar-relativistic core potentials, and lighter ones no relativity.", "search": "The learned potential OrbMol-v2 searched each molecule's shapes, conformers and spins. It sought the path from random guesses with the bonds half made, and by drawing the free molecules together, and followed each saddle down on both sides. Isomers of one complex are taken to interconvert freely.", "structures": "The lowest few forms of each molecule and the lowest path's saddles were relaxed in ωB97X-D3(BJ), in def2-TZVP with def2-SVP on C and H. So were that path's intermediates, and the reactants' complex and the deepest one where the potential binds them by over 34 kJ/mol, in one whole spin. That functional also gave the harmonic vibrations (by finite differences), the dipoles, the Mayer bond orders and the Hirshfeld charges, whose free atoms are spherical, spin-restricted Hartree–Fock ones.", "energies": "Single points on those structures in def2-TZVPD, with no counterpoise correction. ωB97M-V is the main method, and each molecule has the spin that is lowest in it. Open shells are unrestricted, and so is a singlet saddle, pair's complex or molecule with a partly filled d shell, where ωB97X-D3(BJ) finds that lower. Those states were tested for stability only in that functional, from which the others start. The d⁰ molecules of Cr, Ru and Os were tested too, unless a doubt says otherwise, but are taken as open shells only where all four functionals prefer that by 8 kJ/mol or more, since exact exchange favours it. Other singlet molecules are restricted and untested. r²SCAN has no exact exchange, and usually puts barriers too low. Spin–orbit coupling is left out, but for the levels of free O, OH and halogen atoms, which are from separate first-order PBE0 runs in our DFT code.", "thermal_terms": "Ideal gases at 1 bar, of rigid rotors with unscaled harmonic vibrations, each in one conformer. The entropy of modes under about 100 cm⁻¹ is damped by Grimme's formula. All the methods share these terms.", "rates": "Transition-state theory from the free reactants over each saddle, with Eckart's tunnelling. That is in series with their meeting, as hard spheres 5 Å across, and with the products' parting, by detailed balance with such a meeting (or for a single product, with its falling apart at kT/h). They're forward rates, in the limit of high pressure, with any complex in a steady state. An error of 10 kJ/mol changes one eightfold at 300 °C. The shared entropies' error can be tenfold too, and isn't in the spread.", "starts": "The second search also started from like pairs' saddles."}, "known_errors": ["Against measurements on small molecules, ωB97M-V missed three of our five marks. Its reaction enthalpies are off by 7 kJ/mol on average (8%) in 27 cases with no transition metal, which passed, and by 20 (24%) in 14 with one, which missed. Its 16 rates of abstraction are off threefold on average, which passed. Its 12 other rates are off twentyfold, and their changes between like cases by 106%, which missed. The worst are its only two of transition metals: Ti(NMe2)4 with NH3 is ten million times too slow, for no known reason, and Fe(CO)4 with H2, which changes spin, 20,000 times too fast. Its 20 activation energies are off by 7 kJ/mol (42%), which missed. In that order CCSD(T), which lacks that Ti case, is off by 6%, 16%, elevenfold, eightfold and 21%. Four more cases have no calculated rate. Nearly all the rates are of silanes and germanes, and none is of Mo, W, Ru, Rh or Ir, nor of an exchange between centres, a silylation, an addition to an oxo or a transfer of O.", "DFT refines only the potential's lowest saddle for a stage, unless that fails. "], "molecules": {"Ru(CH3)Cp(CO)2": {"spin": "singlet", "reacting_bonds": ["Ru–C 2.12 Å, order 0.94"], "charges_e": ["Ru +0.33"], "dipole_D": 3.07, "symmetry_number": 1}, "Si2H6": {"spin": "singlet", "reacting_bonds": ["Si–H 1.49 Å, order 0.95"], "charges_e": ["Si +0.20"], "dipole_D": 0.0, "symmetry_number": 6}, "RuHCp(CO)2": {"spin": "singlet", "reacting_bonds": ["Ru–H 1.58 Å, order 0.82"], "charges_e": ["Ru +0.26"], "dipole_D": 3.16, "symmetry_number": 1}, "CH3SiH2SiH3": {"spin": "singlet", "reacting_bonds": ["Si–C 1.88 Å, order 1.11"], "charges_e": ["Si +0.23"], "dipole_D": 0.92, "symmetry_number": 1}}, "reaction_enthalpy_at_298_K_kJ_mol": {"ωB97M-V": -68.7, "PW6B95-D3(BJ)": -65.7, "PBE0-D3(BJ)": -69.2, "r²SCAN-D4": -66.8, "range": "3.5 kJ/mol, 5% of their mean size", "signs": "agree"}, "of_which_zero_point_kJ_mol": 1.1, "reaction_entropy_at_298_K_J_mol_K": 19.8, "ωB97M-V_reaction_free_energy_at_1_bar_kJ_mol": {"100 °C": -76.1, "200 °C": -77.9, "300 °C": -79.7, "400 °C": -81.4}, "paths": [{"whole_spin": "singlet", "tries": 162, "path": "The lowest that one search found. A lower one may exist.", "another_search": "Those tries were in two searches, of which the other gave a path that DFT didn't confirm whole.", "stages": [{"saddle_between": "the reactants' complex and the products' complex, by descents on the potential, whose saddle is like this one", "imaginary_mode_cm-1": "193i", "enthalpy_over_the_free_reactants_at_298_K_kJ_mol": {"signs": "agree"}, "of_which_zero_point_kJ_mol": 5.2, "entropy_at_298_K_J_mol_K": -175.8, "parting": ["Ru–C 2.32 Å, order 0.48", "Si–H 1.94 Å, order 0.22"], "forming": ["Ru–H 1.59 Å, order 0.66", "Si–C 2.17 Å, order 0.57"], "other_bonds_between_the_two": ["Ru–Si 2.48 Å, order 0.52"], "charge_on_the_first_reactants_atoms_e": 0.15, "structure_Å": "Ru 0.00 0.00 0.00; C -1.22 1.96 -0.23; H -2.07 2.25 0.39; H -1.27 2.45 -1.21; H -0.35 2.37 0.29; C -2.04 0.38 2.25; H -3.10 0.60 2.28; C -1.44 -0.84 1.71; H -1.99 -1.76 1.50; C -0.05 -0.80 2.09; H 0.63 -1.65 2.17; C 0.25 0.53 2.44; H 1.22 0.89 2.78; C -1.03 1.21 2.66; H -1.14 2.23 3.03; C 0.91 -1.62 -0.27; O 1.42 -2.62 -0.50; C 1.32 0.97 -0.95; O 2.12 1.56 -1.52; Si -4.37 0.70 -0.10; H -5.33 0.65 -1.24; H -4.80 -0.33 0.88; H -4.50 2.04 0.55; Si -2.26 0.21 -0.99; H -2.50 -1.26 -1.17; H -2.31 0.72 -2.39; H -0.46 -0.29 -1.50"}]}], "doubts": ["Some of these results are doubtful; see the notes after them."], "notes_on_the_results": {"doubts": ["On the potential the singlet saddle's descent towards the reactants stops in a strained form, about 157 kJ/mol over them. The way between the two wasn't sought, so the barrier may be higher.", "The other search's path has no rate, and may lie lower, so the real rate may be far higher than the one given."]}, "run_times": ["search over shapes, conformers and spins, with the learned potential OrbMol-v2, 4 runs (8 to 19 atoms): 12 to 166 s each on 4 vCPUs (AMD EPYC, Intel Xeon).", "ωB97X-D3(BJ) relaxations and vibrations, and single points in four functionals, in PySCF, 2 runs (16 to 19 atoms): 1,424 to 2,860 s each on 8 vCPUs (AMD EPYC).", "ωB97X-D3(BJ) relaxations and vibrations, and single points in four functionals, in PySCF, 2 runs (8 to 11 atoms): 60 to 149 s each on 4 vCPUs (AMD EPYC).", "search for a reaction's path, with the learned potential OrbMol-v2, 2 runs (27 atoms): 1,455 to 1,532 s each on 16 vCPUs (AMD EPYC).", "ωB97X-D3(BJ) saddle search and vibrations, and single points in four functionals, in PySCF, 2 runs (27 atoms): 3,296 to 14,695 s each on 16 vCPUs (Intel Xeon)."]}